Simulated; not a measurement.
{"series": "Core-level shifts of C in zinc-blende InP", "what_changes": "its site, its partner and the charge", "about": "These values are gathered from the members' own records, and the series may have further members that aren't given here. A pair of members is compared in the methods that have both. The methods disagree on it if two put it in opposite orders, each by more than any stated margin, and it's otherwise too close to tell if one is within that margin. Signs are counted likewise. A percentage is null where the mean size is within the margin. Agreement between methods doesn't show that they're right.", "quantities": [{"quantity": "its C 1s shift, against the line of C_P(-1) in the same crystal, in eV", "methods_and_checks": ["Each is a ΔSCF shift in VASP, with a whole core hole, on r²SCAN's structure in a cell of 216 sites, and is positive for a higher binding energy. A small v is a vacancy. This method missed its lab check: r²SCAN's shifts of hosts' atoms were a mean 56% off those measured for the same bonds at surfaces, at interfaces and in films, mostly too large at charged defects and too small at neutral ones, and its shifts of guests were 89% off. That of Si–H in silicon had the wrong sign, and no metal's line was checked. With one k-point, atoms that should be alike beside a deep defect in silicon can differ in their places and shifts, and the most shifted of them is the one given. This host's narrow gap probably gives it the same error."], "members": [{"member": "C_P–C_P(+2), its first C", "note": "The C has 1 C at 1.26 Å and 1 In at 2.32 Å.", "r²SCAN": 2.26, "HSE06": 2.32, "PBEsol": 1.94}, {"member": "C_P–C_P(+2), its second C", "note": "The C has 1 C at 1.26 Å and 3 In at 2.35 to 2.53 Å.", "r²SCAN": 2.03, "HSE06": 2.02, "PBEsol": 1.77}, {"member": "C_P–H_i(0)", "note": "The C has 1 H at 1.11 Å and 3 In at 2.22 Å.", "r²SCAN": 0.43, "HSE06": 0.38, "PBEsol": 0.31}, {"member": "C_P–O_P(0)", "note": "The C has 4 In at 2.18 to 2.26 Å.", "r²SCAN": 0.39, "HSE06": 0.41, "PBEsol": 0.36}, {"member": "C_P–P_In(+1)", "note": "The C has 1 P at 1.78 Å and 3 In at 2.36 Å.", "r²SCAN": 1.34, "HSE06": 1.33, "PBEsol": 1.22}, {"member": "C_P–P_In(-1)", "note": "The C has 1 P at 1.73 Å and 3 In at 2.32 Å.", "r²SCAN": 0.44, "HSE06": 0.4, "PBEsol": 0.38}, {"member": "C_P–S_P(0)", "note": "The C has 4 In at 2.21 to 2.24 Å.", "r²SCAN": 0.31, "HSE06": 0.31, "PBEsol": 0.29}, {"member": "C_P–Se_P(0)", "note": "The C has 4 In at 2.20 to 2.24 Å.", "r²SCAN": 0.3, "HSE06": 0.3, "PBEsol": 0.28}, {"member": "C_P–Si_In(0)", "note": "The C has 1 Si at 1.87 Å and 3 In at 2.30 Å.", "r²SCAN": 0.65, "HSE06": 0.64, "PBEsol": 0.58}, {"member": "C_P–Sn_In(0)", "note": "The C has 1 Sn at 2.18 Å and 3 In at 2.27 Å.", "r²SCAN": 0.65, "HSE06": 0.66, "PBEsol": 0.6}, {"member": "C_P–v_P(+2)", "note": "The C has 4 In at 2.17 to 2.27 Å.", "r²SCAN": 0.82, "HSE06": 0.85, "PBEsol": 0.78}, {"member": "C_P–v_P(0)", "note": "The C has 4 In at 2.18 to 2.26 Å.", "r²SCAN": 0.4, "HSE06": 0.42, "PBEsol": 0.37}], "agreement": {"margin": 0.1, "all methods": {"on_each_member's_sign": {"agree": 12, "disagree": 0}, "on_each_pair's_order": {"agree": 50, "disagree": 0, "too_close_to_tell": 16}}, "HSE06 against r²SCAN": {"on_each_member's_sign": {"agree": 12, "disagree": 0}, "on_each_pair's_order": {"agree": 50, "disagree": 0, "too_close_to_tell": 16}, "mean_difference": 0.00167, "mean_absolute_difference_as_percent_of_the_mean_size": 2.6, "mean_absolute_difference_in_changes_between_members_as_percent_of_their_mean_size": 4.8}, "PBEsol against r²SCAN": {"on_each_member's_sign": {"agree": 12, "disagree": 0}, "on_each_pair's_order": {"agree": 50, "disagree": 0, "too_close_to_tell": 16}, "mean_difference": -0.095, "mean_absolute_difference_as_percent_of_the_mean_size": 11.4, "mean_absolute_difference_in_changes_between_members_as_percent_of_their_mean_size": 14.2}}}]}